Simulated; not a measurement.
{"formula": "Ti12SnBi3", "space_group": "Pmmm", "property": "orbital make-up of the electronic states", "method": {"name": "r²SCAN, with Löwdin's projections of the states", "program": "our DFT code", "known_error": "In our tests on 61 crystals, our DFT code and VASP agreed within 0.05 eV on a centre and 1 point on a share nine times in ten, but another choice of orbitals often changes a share by 10 to 60% of itself, and typically moves a centre by 0.1 eV, or by 0.3 for an early metal's d and 0.7 for a metal's p."}, "notes": ["Our DFT code projects the states on free atoms' orbitals, made orthogonal by Löwdin's method, and our own script averages over energy, so counts and shares are approximate.", "A shell's centre is the mean energy of the middle 80% of its filled states, over all its element's atoms, and its marks are the means around their 10% and 90% points. Its count includes its share of the bonds, so a formally empty shell has one too.", "Energies are from the Fermi level, and states are counted down to −17 eV. A shell may have gaps between its marks, so its centre is a mean and needn't be a level. Weight in a distant band can pull a mark far out, and the centre too.", "Densities of states are of both spins, and are converged to about 5%, except beside narrow peaks and in dips. Those at the Fermi level are averaged over about 0.1 eV, so beside a steep edge they take in its tail.", "The rest of the states lies in shells that aren't named, such as most elements' outer s, or in no orbital, as between the atoms. Most metals' empty p shells aren't projected on, so their neighbours' counts and shares take in part of that weight.", "These states are calculated without spin–orbit coupling, which would split Bi 6p and Sn 5p.", "The remaining notes are on the crystal's structure and ground state.", "r²SCAN can give a metal moments that are too large, or that the real one lacks, and can choose the wrong order."], "values": {"filled_shells": {"Ti 3d": {"electrons_per_atom": 3.0, "centre_eV": -1.27, "lower_mark_eV": -3.7, "upper_mark_eV": -0.2}, "Sn 5s": {"electrons_per_atom": 1.3, "centre_eV": -8.39, "lower_mark_eV": -8.6, "upper_mark_eV": -6.2}, "Sn 5p": {"electrons_per_atom": 3.4, "centre_eV": -3.05, "lower_mark_eV": -4.8, "upper_mark_eV": -1.6}, "Bi 6s": {"electrons_per_atom": 1.6, "centre_eV": -12.13, "lower_mark_eV": -12.4, "upper_mark_eV": -10.4}, "Bi 6p": {"electrons_per_atom": 3.8, "centre_eV": -3.99, "lower_mark_eV": -5.3, "upper_mark_eV": -2.3}}, "states_at_the_fermi_level_per_eV_per_atom": 0.76, "mean_states_per_eV_per_atom_in_ranges_from_the_fermi_level": {"−1.5 to 0 eV": 1.18, "−0.3 to 0 eV": 1.19, "0 to 0.3 eV": 0.56, "0 to 1.5 eV": 0.95}, "shares_at_the_fermi_level_percent": {"Ti 3d": 89, "Bi 6p": 2, "Sn 5p": 1, "the rest": 7}, "states_at_the_fermi_level_per_eV_per_atom_of_its_element": {"Ti 3d": 0.9, "Sn 5s": 0.007, "Sn 5p": 0.16, "Bi 6s": 0.005, "Bi 6p": 0.092}}, "structure": {"cell": {"a": 5.302, "b": 5.303, "c": 10.594}, "sites": [["Ti", "2m", 0, 0.2552, 0], ["Ti", "2n", 0, 0.2488, 0.5], ["Ti", "2s", 0.5, 0, 0.1233], ["Ti", "2s", 0.5, 0, 0.3751], ["Ti", "4x", 0.2529, 0.5, 0.2474], ["Sn", "1f", 0.5, 0.5, 0], ["Bi", "1h", 0.5, 0.5, 0.5], ["Bi", "2q", 0, 0, 0.2498]], "relaxed_in": "r²SCAN", "starting_structure": "a guess, made by putting other elements into another crystal's structure, and relaxing or resizing it with learned potentials"}, "ground_state": {"method": "r²SCAN", "program": "our DFT code", "energy_above_hull_meV_per_atom": 4, "magnetic_order": "ferromagnetic"}, "notes_on_the_results": {"notes": ["Within 1.5 eV of the Fermi level the density of states, per eV and atom and averaged over about 0.1 eV, is highest (1.56) at −1.15 eV. It stays above half of that from −1.73 to −0.03 eV, which reaches beyond those 1.5 eV. Within 1.5 eV of the Fermi level it is lowest (0.53) at +0.20 eV."]}, "run_times": {"this_property": ["Our DFT code, r²SCAN single point with density of states (16 atoms, 196 k-points, 1,183-point k-mesh for the density of states, spin-polarised): 1.9 min on 16 vCPUs (AMD EPYC)."]}}